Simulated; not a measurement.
{"material": "Pnma SrCaGe(001) on Imm2 SrSi₆N₈(010)", "family": "junctions of semiconductors and insulators", "design": {"substrate": "SrSi6N8", "film": "SrCaGe", "fit": 1}, "method": "One abrupt interface between two stoichiometric slabs in vacuum, at 0 K, with the film strained to the substrate. Indices are on the axes of each space group's standard setting. Each crystal was relaxed beforehand in r²SCAN+rVV10 in VASP. The learned potential PET-MAD ranked its faces and endings, and with D3 chose the arrangement, and but for magnetic metals and some other magnets set the film's thinning and inner displacements and each slab's far face, which DFT holds as they are. r²SCAN+rVV10 in our DFT code (PAW, 480 eV, dipole correction) relaxed up to 6 Å on each side of the interface, and the same atoms of each slab alone, for up to three pairs of endings. The values are those of the pair with the highest work of separation less the cost of its two cuts, which is the potential's less what the bare slabs gain in DFT. Band edges are those of the unstrained bulk crystals in HSE06, plus any spin–orbit shift from r²SCAN in VASP, lined up by the atoms' potentials in each slab's middle, and followed to the interface along any field there.", "check_against_measurements": {"summary": "The valence offsets were compared with published measurements on 103 pairs, whatever face was measured, and the conduction offsets on 40, many of them derived from measured gaps. They were 0.91 and 0.93 eV off (root mean square). Half of the valence offsets were within 0.38 eV, but 19 missed by over 1 eV, and the worst by 3.9 eV. Sorted afterwards, those with a face that is said to be made neutral by a partly filled plane, or with a warning of a field, did no better than predicting no change, and those with a gap of over 6 eV were about 1.2 eV off. The work and the dipole are unchecked. About a fifth of the library was added after this comparison: most of its magnets, ordered alloys and semimetals, every crystal of over 24 atoms, and those with Pr, Nd or a noble gas.", "properties": {"valence offset": {"bar": "missed, with a mean error in a change of 0.92 eV, against a bar of 0.35 and 1.76 for predicting no change", "least_change_taken_as_resolved": "0.95 eV"}, "conduction offset": {"bar": "missed, with a mean error in a change of 0.70 eV, against a bar of 0.35 and 1.42 for predicting no change", "least_change_taken_as_resolved": "0.95 eV"}}}, "known_limit": "Our DFT code often warns that a k-mesh, which is shifted off Γ, lacks the crystal's symmetry. For 107 bulk crystals with that warning, the HSE06 gaps were within 0.1 eV of VASP's. Its effect on the slabs is untested.", "warnings": ["Nothing tests how far the two crystals would react in time, or whether this interface could be grown. Other faces, endings or oxygen contents can give very different values."], "substrate": {"formula": "SrSi6N8", "space_group": "Imm2", "lattice_lengths_A": [7.863, 9.268, 4.807], "face": "(010)", "cells_in_the_ending": 1, "outer_planes_before_relaxing": "N₃, Si₂ at 0.3 Å, Si at 0.7 Å, SrN₂ at 1.8 Å", "on_the_relaxed_bare_face": "each element's outermost atom lies at a depth of 0.0 Å for N, 0.5 Å for Si and 1.6 Å for Sr", "hse06_gap_eV": 4.44, "r2scan_rvv10_gap_without_spin_orbit_coupling_eV": 3.67, "spin_orbit_coupling_included": true, "bare_ionisation_energy_eV": 6.8, "bare_electron_affinity_eV": 2.36}, "film": {"formula": "SrCaGe", "space_group": "Pnma", "lattice_lengths_A": [8.089, 4.923, 9.116], "face": "(001)", "cells_in_the_ending": 1, "outer_planes_before_relaxing": "Sr, CaGe at 0.8 Å, CaGe at 2.5 Å", "on_the_relaxed_bare_face": "each element's outermost atom lies at a depth of 0.0 Å for Sr, 0.9 Å for Ge and 0.9 Å for Ca", "note": "The lattice lengths are the unstrained crystal's, and the bare levels the strained film's.", "hse06_gap_eV": 0.86, "r2scan_rvv10_gap_without_spin_orbit_coupling_eV": 0.73, "spin_orbit_coupling_included": true, "bare_ionisation_energy_eV": 2.57, "bare_electron_affinity_eV": 1.72}, "fit": "1 cell of SrCaGe(001) on 1 of SrSi₆N₈(010), with [010] along [001], in 37.8 Å² and 90 atoms; the film is strained by −2.4% and −2.8% in the plane and +2.0% along its normal", "values": {"valence_offset_eV": 2.73, "conduction_offset_eV": -0.86, "work_of_separation_J_per_m2": 1.59, "shortest_distance_across_A": 2.44, "interface_dipole_eV": -1.5, "alignment": "straddling (type I), with the lower conduction edge in SrCaGe and the higher valence edge in SrCaGe"}, "standard_errors": {}, "definitions": {"valence_offset_eV": "The film's valence edge less the substrate's.", "conduction_offset_eV": "The film's conduction edge less the substrate's.", "work_of_separation_J_per_m2": "The energy to part the interface into two relaxed slabs, with the film still strained.", "shortest_distance_across_A": "The shortest distance between an atom of the substrate and one of the film.", "interface_dipole_eV": "How far joining raises the film's levels against the substrate's, from where a common vacuum level puts them."}, "search": ["the learned potential PET-MAD, with D3's dispersion, relaxed 32 placings, and has a work of separation of 1.66 J/m² for this one", "SrSi₆N₈ ends, before relaxing and in one cell of its face, in N₃, Si₂ at 0.3 Å, Si at 0.7 Å, SrN₂ at 1.8 Å", "SrCaGe ends, before relaxing and in one cell of its face, in Sr, CaGe at 0.8 Å, CaGe at 2.5 Å"], "other_endings": [], "bonding": "shortest distance across 2.44 Å (Sr–N, the film's atom first); contacts within 1.17 times their covalent radii and 0.7 Å of both atoms' shortest: Sr–N 2.6 per nm² at 2.44 Å, Ca–N 5.3 per nm² at 2.48–2.78 Å, Ge–Si 2.6 per nm² at 2.50 Å, Ca–Si 5.3 per nm² at 3.03–3.10 Å", "structure": {"cell_A": [[4.807, 0.0, 0.0], [0.0, 7.863, 0.0], [0.0, 0.0, 53.76]], "symbols": "N N N Si Si Si Sr N N Si Si Si N N N N N N Si Si Si Sr N N Si Si Si N N N N N N Si Si Si Sr N N Si Si Si N N N N N N Si Si Si Sr N N Si Si Si N N N Sr Ge Ca Ca Ge Sr Sr Ge Ca Ca Ge Sr Sr Ge Ca Ca Ge Sr Sr Ge Ca Ca Ge Sr Sr Ge Ca Ca Ge Sr", "substrate_atoms": 60, "positions_from_the_learned_potential_A": [[2.94, 1.52, 6.55], [2.94, 6.35, 6.55], [0.57, 0.0, 6.64], [4.49, 1.42, 7.05], [4.49, 6.45, 7.05], [2.27, 0.0, 7.02], [2.42, 3.94, 8.19], [0.28, 5.53, 8.28], [0.28, 2.34, 8.29], [2.31, 0.0, 9.43], [4.75, 6.26, 9.79], [4.75, 1.61, 9.8], [0.64, 0.0, 9.97], [3.05, 6.43, 10.11], [3.05, 1.43, 10.11], [0.65, 5.36, 11.09], [0.65, 2.5, 11.09], [3.06, 3.93, 11.21], [2.36, 5.53, 11.43], [2.36, 2.34, 11.43], [4.72, 3.93, 11.74], [4.81, 0.0, 12.91], [2.67, 1.64, 12.91], [2.67, 6.23, 12.91], [4.72, 3.93, 14.09], [2.35, 2.33, 14.4], [2.35, 5.53, 14.4], [3.05, 3.93, 14.61], [0.65, 2.5, 14.74], [0.65, 5.36, 14.74], [3.05, 1.43, 15.72], [3.05, 6.43, 15.72], [0.65, 0.0, 15.85], [4.75, 1.6, 16.06], [4.75, 6.26, 16.06], [2.31, 0.0, 16.37], [2.4, 3.93, 17.55], [0.27, 5.57, 17.55], [0.27, 2.29, 17.55], [2.31, 0.0, 18.72], [4.75, 6.26, 19.02], [4.75, 1.6, 19.02], [0.65, 0.0, 19.25], [3.06, 6.45, 19.42], [3.05, 1.43, 19.39], [0.63, 5.39, 20.37], [0.63, 2.51, 20.35], [3.03, 3.95, 20.51], [2.34, 5.56, 20.74], [2.34, 2.35, 20.66], [4.7, 3.95, 21.02], [4.8, 7.64, 21.91], [2.65, 1.67, 22.2], [2.62, 6.33, 22.21], [4.65, 4.15, 23.4], [2.1, 2.71, 23.34], [2.15, 5.8, 23.78], [2.96, 4.07, 23.87], [0.63, 2.72, 24.1], [0.46, 5.64, 23.87], [2.2, 1.1, 47.21], [4.6, 2.8, 46.32], [4.6, 5.74, 46.3], [2.2, 3.61, 44.8], [2.2, 6.64, 44.61], [4.61, 0.91, 43.86], [4.6, 4.87, 42.58], [2.2, 2.68, 41.88], [2.2, 7.49, 41.55], [4.6, 2.0, 40.2], [4.6, 6.81, 39.86], [2.2, 4.6, 39.2], [2.2, 0.67, 37.9], [4.6, 2.88, 37.24], [4.6, 5.93, 36.9], [2.2, 3.56, 35.55], [2.2, 6.61, 35.21], [4.61, 0.96, 34.55], [4.6, 4.89, 33.25], [2.2, 2.68, 32.59], [2.2, 7.49, 32.25], [4.6, 2.0, 30.91], [4.6, 6.81, 30.57], [2.21, 4.6, 29.86], [2.21, 0.74, 28.6], [4.53, 2.92, 28.01], [4.62, 5.9, 27.57], [1.99, 3.76, 26.12], [2.31, 6.89, 26.08], [4.67, 0.78, 25.37]], "relaxed_positions_A": [[2.94, 1.52, 6.55], [2.94, 6.35, 6.55], [0.57, 0.0, 6.64], [4.49, 1.42, 7.05], [4.49, 6.45, 7.05], [2.27, 0.0, 7.02], [2.42, 3.94, 8.19], [0.28, 5.53, 8.28], [0.28, 2.34, 8.29], [2.31, 0.0, 9.43], [4.75, 6.26, 9.79], [4.75, 1.61, 9.8], [0.64, 0.0, 9.97], [3.05, 6.43, 10.11], [3.05, 1.43, 10.11], [0.65, 5.36, 11.09], [0.65, 2.5, 11.09], [3.06, 3.93, 11.21], [2.36, 5.53, 11.43], [2.36, 2.34, 11.43], [4.72, 3.93, 11.74], [4.81, 0.0, 12.91], [2.67, 1.64, 12.91], [2.67, 6.23, 12.91], [4.72, 3.93, 14.09], [2.35, 2.33, 14.4], [2.35, 5.53, 14.4], [3.05, 3.93, 14.61], [0.65, 2.5, 14.74], [0.65, 5.36, 14.74], [3.05, 1.43, 15.72], [3.05, 6.43, 15.72], [0.65, 0.0, 15.85], [4.75, 1.6, 16.06], [4.75, 6.26, 16.06], [2.31, 0.0, 16.37], [2.4, 3.93, 17.55], [0.27, 5.57, 17.55], [0.27, 2.29, 17.55], [2.31, 0.0, 18.72], [4.75, 6.26, 19.04], [4.76, 1.61, 19.03], [0.65, 0.0, 19.24], [3.06, 6.45, 19.41], [3.05, 1.45, 19.35], [0.64, 5.39, 20.38], [0.64, 2.53, 20.33], [3.04, 3.96, 20.48], [2.34, 5.56, 20.75], [2.34, 2.35, 20.65], [4.7, 3.94, 21.05], [4.82, 7.63, 22.05], [2.68, 1.65, 22.16], [2.65, 6.29, 22.23], [4.68, 4.1, 23.41], [2.15, 2.65, 23.35], [2.19, 5.76, 23.81], [3.0, 4.02, 23.88], [0.65, 2.66, 24.06], [0.51, 5.57, 23.9], [2.27, 1.1, 47.25], [4.67, 2.8, 46.36], [4.67, 5.73, 46.34], [2.27, 3.6, 44.84], [2.27, 6.64, 44.65], [4.67, 0.9, 43.9], [4.67, 4.86, 42.62], [2.27, 2.67, 41.92], [2.26, 7.48, 41.58], [4.67, 1.99, 40.24], [4.67, 6.81, 39.9], [2.26, 4.59, 39.24], [2.27, 0.66, 37.94], [4.67, 2.87, 37.28], [4.67, 5.93, 36.94], [2.27, 3.55, 35.59], [2.27, 6.6, 35.25], [4.67, 0.95, 34.59], [4.67, 4.88, 33.29], [2.27, 2.67, 32.63], [2.26, 7.48, 32.29], [4.67, 1.99, 30.95], [4.67, 6.81, 30.61], [2.27, 4.56, 29.97], [2.29, 0.71, 28.64], [4.6, 2.94, 28.03], [4.7, 5.89, 27.65], [2.08, 3.76, 26.17], [2.42, 6.86, 26.05], [4.75, 0.87, 25.55]], "largest_force_eV_per_A": 0.027}, "run_times": ["structure search with the learned potential PET-MAD and D3 (90 atoms): 399 s on 16 vCPUs (AMD EPYC).", "r²SCAN+rVV10 potentials and edges of a bulk crystal in our DFT code, 2 runs (12 to 15 atoms): 15 to 16 s each on 16 vCPUs (AMD EPYC, Intel Xeon).", "HSE06 band edges of a bulk crystal in our DFT code, 2 runs (12 to 15 atoms): 9 to 12 s each on 16 vCPUs (AMD EPYC).", "r²SCAN+rVV10 relaxation of a slab in our DFT code, 3 runs (30 to 90 atoms): 48 to 492 s each on 16 vCPUs (Intel Xeon).", "r²SCAN+rVV10 single point of a slab in our DFT code, 3 runs (30 to 90 atoms): 54 to 153 s each on 16 vCPUs (Intel Xeon)."]}